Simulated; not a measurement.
{"formula": "Ba2VSe3F2", "space_group": "Pnma", "property": "Bader charges", "method": {"name": "r²SCAN, with Bader's analysis of the density", "program": "our DFT code", "known_error": "In our tests on over 100 crystals, our DFT code's and VASP's mean charges of an element differed by 0.01 e in the median, and by about 0.3 e at most, in perchlorates, where our DFT code's match a calculation with all the electrons."}, "notes": ["Sites are numbered by element in the order of the structure's list, and are given only where an element's atoms differ by 0.05 e or more.", "A Bader charge is not an oxidation state: in a salt it's usually smaller, and in an alloy it also counts how the atoms share the space.", "Our own script averages the atoms' charges, and gives any maximum of the density on a bond between two like atoms of a non-metal or metalloid to those atoms.", "The remaining notes are on the crystal's structure and ground state.", "r²SCAN can choose the wrong magnetic order, or give one to a crystal that really has none."], "caution": "The crystal's structure or ground state is in some doubt; see the notes after the results.", "structure": {"cell": {"a": 6.339, "b": 19.256, "c": 6.505}, "sites": [["Ba", "8d", 0.2485, 0.0739, 0.0051], ["V", "4c", 0.3448, 0.25, 0.4016], ["Se", "4c", 0.2249, 0.25, 0.054], ["Se", "8d", 0.249, 0.1416, 0.5182], ["F", "8d", -0.0001, 0.0005, 0.7486]], "relaxed_in": "r²SCAN", "starting_structure": "a guess, made by putting other elements into another crystal's structure, and relaxing or resizing it with learned potentials"}, "values": {"mean_charges_e": {"Ba": 1.61, "V": 1.44, "Se": -0.98, "F": -0.86}, "charges_of_unlike_sites_e": {"Se1": -0.9, "Se2": -1.01}, "mean_basin_volumes_Å3": {"Ba": 25.0, "V": 11.8, "Se": 35.7, "F": 14.9}}, "ground_state": {"method": "r²SCAN", "program": "our DFT code", "energy_above_hull_meV_per_atom": 0, "magnetic_order": "ferromagnetic", "kind_of_order_is_decided_in_this_method": false}, "notes_on_the_results": {"notes": ["The remaining notes are on the crystal's structure and ground state.", "The magnetic order is undecided, since the lowest states are too close to rank with confidence.", "Without a U, the gap in r²SCAN of a compound with moments on an open d shell can be several times too narrow."]}, "run_times": {"this_property": ["Our DFT code, r²SCAN single point with Bader charges (32 atoms, 50 k-points, spin-polarised): 92 s on 16 vCPUs (AMD EPYC)."]}}